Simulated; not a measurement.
{"property": "local vibrational modes of a defect", "host": "zinc-blende AlAs", "formula": "AlAs", "defect": "a vacancy of As paired with an interstitial H", "symbol": "v_As–H_i", "charge": "-1", "space_group_of_the_host": "F-43m", "series": ["Local modes of an interstitial H paired with another defect, in zinc-blende AlAs", "Local modes of v_As–H_i in zinc-blende AlAs, by charge", "Local modes of v_As–H_i(-1) across hosts"], "method": "Every value is calculated by DFT, and not measured, in the plane-wave PAW program VASP 6.6.1, and is in the meta-GGA r²SCAN unless it's under another method's name. The cell has 64 sites, on the lattice of r²SCAN in our DFT code, with a shifted 2×2×2 k-mesh, a cutoff of 500 eV and the PAW files Al, As_GW and H_GW. Its charge has a uniform background, and its forces no correction for that. Each run began with a rough one in PBEsol, from neutral atoms, whose mismatch in charge can set off a BRMIX warning there. The form and spin that it starts from were the lowest at this charge in HSE06, in a search of many sites, shapes and spins in our DFT code, on an earlier build, in which this charge is stable for some Fermi levels. That leaves out states whose carrier spreads into the host's bands. Such a search misses a lower form in about 4% of cases. r²SCAN relaxed that start, and moved the light atom (H#1) by ±0.02 Å along three axes. The other force constants began as the perfect supercell's in r²SCAN, with guessed springs for new bonds. Those that a local mode needs were then calculated, by further moves along it, until at least 95% of it lay along calculated moves. That analysis is by our own code. To compare methods, r²SCAN, the screened hybrid HSE06 and the GGAs PBEsol and RPBE were each set to relax the defect in a cell of 64 sites with one k-point, and to move it there along the highest of those modes, up to three (only the highest of a degenerate set), allowing for a small change in their shape. All keep that one lattice. Each method's own would change its values. A stretch's anharmonic levels solve Schrödinger's equation on r²SCAN's curve along that mode alone. That leaves out its coupling to bends, rotation and the neighbours' own motion, which matters most for H between two atoms or in a strong hydrogen bond. There is no dispersion term, spin–orbit coupling, temperature or zero-point expansion of the lattice.", "lab_check": "For modes of H, r²SCAN passed a check against 43 measured lines, mostly stretches, in Si, Ge, III–V and II–VI compounds and oxides. Taking the anharmonic fundamental where one is given, it was 3.3% off on average and 12% at worst, and its changes between defects in one host were 15% off, with the right sign in all 61 that were over 3%. Ten of those stretches have only a harmonic value, which was 5% too high on average. With the same anharmonic shifts, HSE06 was about 4% off (mostly too high), PBEsol 6% (mostly too low) and RPBE 3%. Over both H and heavier atoms, 45 isotope shifts were 4.6% off. Most of the measured lines were read in abstracts, reviews and tables, and no mode in a gap of the host's bands was among them.", "known_error": "No larger cell was tried in this host. In silicon, a cell of this size with this k-mesh mostly gave wavenumbers up to 3% lower than one of 216 sites, and another structure for H beside Pt or Ag. Harder PAW files at 950 eV changed 115 defects' modes by 0.5% on average and 7% at most. Moving every atom changed three defects' by at most 0.2%. A mode near a band's edge can count as local in one cell and not in another, and one can be missed if it's weakly localised, above all in a gap, or if it lies mostly on a displaced neighbour. Under 1,000 cm⁻¹ HSE06's values, which come from its forces, are now and then rough. ", "definitions": "A local mode here lies outside the perfect crystal's phonon bands (over 1% above their top, or in a gap and 2.5% clear of them), and has at least 30% of its kinetic energy on the light atoms and their neighbours. The defect's other atoms may have modes of their own, which are given apart, and only where they were calculated and lie over 2% above the bands. The point group is that of the atoms within about 3 Å of the defect, to 0.05 Å. Modes that it makes degenerate are given as one, at their mean, since the cell's shape and its k-points can split them, and can lower the point group too. Wavenumbers are harmonic unless they're called anharmonic, and are for each element's commonest isotope. Whether a mode shows in infrared absorption or Raman scattering isn't calculated. A light atom's force constants and own wavenumbers are with every other atom held, along its three principal axes, and aren't lines of a spectrum. Its quartiles are those of the wavenumbers among which its kinetic energy along that axis is shared once all atoms move. Inside the host's bands these are rough, since they rest mostly on the perfect crystal's force constants, and are no sharp lines. A small v is a vacancy.", "notes": ["In the search this charge was stable over less than 0.15 eV of Fermi levels in HSE06, so it may not occur in equilibrium."], "structure_in_r²SCAN": {"shape": "One H lies between the sites, with 2 Al at 1.64 to 1.87 Å. A 4-fold site of As is empty, 1.31 Å from the H.", "point_group": "Cs", "atoms_Å": {"H#1": "0.000 0.000 0.000", "Al#2": "1.117 -0.456 1.117", "Al#3": "-1.284 0.459 -1.284", "As#4": "-3.071 1.236 -3.071", "Al#5": "0.802 2.460 -1.782"}, "largest_force_left_eV/Å": 0.005}, "electrons_in_r²SCAN": {"net_spin_μB": 1, "moments_in_the_atoms'_spheres_μB": {"Al#5": 0.07}, "least_gap_within_one_spin_at_the_k_point_eV": 0.59, "energies_of_other_net_spins_above_it_unrelaxed_with_64_sites_and_one_k_point_eV": {"3 μB": 2.0}}, "top_of_the_host's_phonon_bands_in_r²SCAN": "404 cm⁻¹, from the force constants of a perfect cell of 216 sites. Those lack the long-range field of the longest longitudinal optical waves, which may lie higher, or in a gap. Without that field a gap among the optical bands can also close, and a mode in it then isn't listed.", "local_modes": [{"r²SCAN_wavenumber_cm⁻¹": 1718, "degeneracy": 1, "lies": "326% above the host's phonon bands", "motion": "It mainly stretches Al#2–H#1.", "shares_of_its_kinetic_energy": {"H#1": 0.98}, "moves_for_a_longest_of_1": {"H#1": "-0.66 0.36 -0.66"}, "changes_of_bonds_with_those_moves": {"H#1–Al#2": 1.02, "H#1–Al#3": -1.0}, "direction_of_H#1's_move": "14° from a ⟨111⟩ direction", "isotopes_in_r²SCAN": [{"change": "D in place of H at H#1", "wavenumber_cm⁻¹": 1227, "shift_cm⁻¹": -491.0, "ratio_of_H's_to_D's": 1.4}], "anharmonic_in_r²SCAN": {"fundamental_cm⁻¹": "not given, as the stretch pulls on the neighbours too hard for one coordinate to describe it, which makes its harmonic value rough too", "change_in_Al#2–H#1_in_Å_and_energy_in_eV": ["-0.360 1.110", "-0.180 0.213", "0.000 0.000", "0.180 0.153", "0.360 0.604", "0.540 1.516"]}, "by_method_with_64_sites_and_one_k_point_cm⁻¹": {"r²SCAN": 1712, "HSE06": 1708, "PBEsol": 1658, "RPBE": 1704}, "methods'_range_as_%_of_their_mean": 3.2}, {"r²SCAN_wavenumber_cm⁻¹": 537, "degeneracy": 1, "lies": "33% above the host's phonon bands", "motion": "H#1 moves across its bonds to Al#2 and Al#3: a bend, or wag.", "shares_of_its_kinetic_energy": {"H#1": 0.94}, "moves_for_a_longest_of_1": {"H#1": "-0.71 -0.01 0.70"}, "direction_of_H#1's_move": "1° from a ⟨110⟩ direction", "isotopes_in_r²SCAN": [{"change": "D in place of H at H#1", "no_value": "It then mixes with other modes, or no longer counts as local."}], "by_method_with_64_sites_and_one_k_point_cm⁻¹": {"r²SCAN": 519, "HSE06": 487, "PBEsol": 428, "RPBE": 454}, "methods'_range_as_%_of_their_mean": 19.4}, {"r²SCAN_wavenumber_cm⁻¹": 515, "degeneracy": 1, "lies": "28% above the host's phonon bands", "motion": "H#1 moves across its bonds to Al#2 and Al#3: a bend, or wag.", "shares_of_its_kinetic_energy": {"H#1": 0.87, "Al#2": 0.06, "Al#3": 0.03}, "moves_for_a_longest_of_1": {"H#1": "-0.23 -0.94 -0.25"}, "direction_of_H#1's_move": "20° from a ⟨100⟩ direction", "isotopes_in_r²SCAN": [{"change": "D in place of H at H#1", "no_value": "It then mixes with other modes, or no longer counts as local."}], "by_method_with_64_sites_and_one_k_point_cm⁻¹": {"r²SCAN": 513, "HSE06": 475, "PBEsol": 459, "RPBE": 475}, "methods'_range_as_%_of_their_mean": 11.3}, {"r²SCAN_wavenumber_cm⁻¹": 289, "degeneracy": 1, "lies": "in the gap between the host's phonon bands, from 217 to 329 cm⁻¹", "motion": "It's mostly a motion of other atoms, with under a tenth of its kinetic energy on H#1.", "shares_of_its_kinetic_energy": {"Al#2": 0.47, "Al#3": 0.12, "Al#5": 0.06, "H#1": 0.04}, "moves_for_a_longest_of_1": {"H#1": "0.54 0.65 0.53", "Al#2": "0.47 -0.22 0.47", "Al#3": "-0.26 -0.01 -0.24", "As#4": "0.04 -0.02 0.04", "Al#5": "0.14 0.14 0.16"}, "changes_of_bonds_with_those_moves": {"H#1–Al#2": 0.15, "H#1–Al#3": 0.92}, "isotopes_in_r²SCAN": [{"change": "D in place of H at H#1", "wavenumber_cm⁻¹": 283, "shift_cm⁻¹": -6.2, "ratio_of_H's_to_D's": 1.022}]}, {"r²SCAN_wavenumber_cm⁻¹": 228, "degeneracy": 1, "lies": "in the gap between the host's phonon bands, from 217 to 329 cm⁻¹", "motion": "It's mostly a motion of other atoms, with under a tenth of its kinetic energy on H#1.", "shares_of_its_kinetic_energy": {"Al#3": 0.45, "As#4": 0.17, "Al#2": 0.03}, "moves_for_a_longest_of_1": {"H#1": "0.01 0.65 0.00", "Al#2": "-0.16 0.09 -0.16", "Al#3": "-0.61 0.52 -0.60", "As#4": "0.25 -0.07 0.25"}, "changes_of_bonds_with_those_moves": {"H#1–Al#3": 0.81}}], "light_atoms_in_r²SCAN": [{"atom": "H#1", "neighbours_Å": {"Al#2": 1.644, "Al#3": 1.873}, "angle_between_them_°": 178, "principal_axes": [{"axis": "-0.66 0.36 -0.66", "force_constant_eV/Å²": 10.7, "own_wavenumber_cm⁻¹": 1702, "quartiles_cm⁻¹": [1720, 1720, 1720]}, {"axis": "0.71 0.01 -0.70", "force_constant_eV/Å²": 1.03, "own_wavenumber_cm⁻¹": 526, "quartiles_cm⁻¹": [540, 540, 540]}, {"axis": "0.25 0.93 0.26", "force_constant_eV/Å²": 0.9, "own_wavenumber_cm⁻¹": 492, "quartiles_cm⁻¹": [510, 510, 510]}], "harmonic_zero_point_energy_saved_by_D_meV": 49}], "bonds_by_method_with_64_sites_and_one_k_point_Å": {"H#1–Al#2": {"r²SCAN": 1.639, "HSE06": 1.633, "PBEsol": 1.656, "RPBE": 1.643}}, "host_crystal": {"primitive_cell_Å": ["2.8394 -2.8394 0.0000", "-2.8394 0.0000 -2.8393", "2.8394 2.8394 0.0000"], "supercell_matrices": {"64 sites": [[-2, -4, -2], [-2, 0, 2], [-2, 0, -2]]}}, "run_times": ["r²SCAN relaxation, force constants and local modes, in VASP, in the small cell, on a 2×2×2 k-mesh (64 atoms): 14,199 s on 32 vCPUs (AMD EPYC).", "r²SCAN relaxation and displacements, in VASP, in the small cell (64 atoms): 681 s on 16 vCPUs (Intel Xeon).", "HSE06 relaxation and displacements, in VASP, in the small cell (64 atoms): 1,061 s on 32 vCPUs (AMD EPYC).", "PBEsol relaxation and displacements, in VASP, in the small cell (64 atoms): 374 s on 16 vCPUs (AMD EPYC).", "RPBE relaxation and displacements, in VASP, in the small cell (64 atoms): 222 s on 16 vCPUs (Intel Xeon).", "r²SCAN single point at another spin, in VASP, in the small cell (64 atoms): 104 s on 16 vCPUs (AMD EPYC)."]}